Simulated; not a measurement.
{"series": "Pd clusters on Cu(100)", "what_changes": "the number of atoms", "about": "These values are gathered from the members' own records, and the series may have further members that aren't given here. A pair of members is compared in the methods that have both. The methods disagree on it if two put it in opposite orders, each by more than any stated margin, and it's otherwise too close to tell if one is within that margin. Signs are counted likewise. A percentage is null where the mean size is within the margin. Agreement between methods doesn't show that they're right.", "quantities": [{"quantity": "binding of the last atom, against a lone adatom, in eV", "methods_and_checks": ["Slab DFT in our DFT code, on the lowest flat and heaped clusters that a search with learned potentials and DFT found. Each semilocal method relaxed those, and any hybrid's or VASP's values are single points. A positive binding is a gain. One that breaks or much stretches a bond of the slab counts as reacted, and is used only where no other was found, or where most clusters react. A cluster is heaped if an atom sits on top of others, or stands over 1.2 Å above one and clearly further from the slab, so an upright one counts. Any other is called flat, and can be tilted, puckered or even three-dimensional. Either may be a saddle. This method missed our own marks against measurements. In r²SCAN+rVV10, dimers' binding on metals had a median error of 47% (0.09 eV; always guessing the measured median gives 34%), too strong in 6 of 14, with the right sign in 10 of 11 changes over 0.1 eV. Lone atoms' binding, nearly all on metals, had a median error of 26% (0.53 eV; always guessing the measured median gives 15%), too strong in 21 of 26, with the right sign in 48 of 62 changes over 0.1 eV. Whether the flat cluster of six is the lower gave the observed wetting in 50 of 59 pairs, and wrongly said 'wets' in 9 and 'does not wet' in 0, while guessing that metals alone are wetted gets 50. No nitride, silica or passivated face was among these. The search can miss a form's lowest cluster, and the slab, its mesh or a sheet's cell can be too small. A search of twice the effort from another seed, on 25 random pairs whose surface mostly stays intact, ended over 0.1 eV lower for 8 of 129 structures and as much higher for 1 (by at most 1.2 eV, or 11% of that one's binding against free atoms). It found 6 forms that the first hadn't, and missed 3. With a denser mesh (and a metal one layer thicker) or a wider sheet, the binding per atom of 12 clusters of four against free atoms moved by at most 0.09 eV (2%). Heaped less flat moved by at most 0.11 eV (10% of its mean size), but for one case whose new search missed the lowest heap, by 2.0 eV."], "members": [{"member": "2 atoms", "note": "Its own record lists doubts.", "r²SCAN+rVV10": 0.25, "RPBE": 0.16, "PBEsol": 0.28}, {"member": "3 atoms", "note": "Its own record lists doubts.", "r²SCAN+rVV10": 0.34, "RPBE": 0.23, "PBEsol": 0.37}, {"member": "4 atoms", "note": "Its own record lists doubts.", "r²SCAN+rVV10": 0.39, "RPBE": 0.21, "PBEsol": 0.43}, {"member": "5 atoms", "note": "Its own record lists doubts.", "r²SCAN+rVV10": 0.36, "RPBE": 0.21, "PBEsol": 0.37}, {"member": "6 atoms", "note": "Its own record lists doubts.", "r²SCAN+rVV10": 0.54, "RPBE": 0.35, "PBEsol": 0.59}], "agreement": {"margin": 0.05, "all methods": {"on_each_member's_sign": {"agree": 5, "disagree": 0}, "on_each_pair's_order": {"agree": 5, "disagree": 0, "too_close_to_tell": 5}}, "RPBE against r²SCAN+rVV10": {"on_each_member's_sign": {"agree": 5, "disagree": 0}, "on_each_pair's_order": {"agree": 5, "disagree": 0, "too_close_to_tell": 5}, "mean_difference": -0.144, "mean_absolute_difference_as_percent_of_the_mean_size": 38.3, "mean_absolute_difference_in_changes_between_members_as_percent_of_their_mean_size": 42.9}, "PBEsol against r²SCAN+rVV10": {"on_each_member's_sign": {"agree": 5, "disagree": 0}, "on_each_pair's_order": {"agree": 7, "disagree": 0, "too_close_to_tell": 3}, "mean_difference": 0.032, "mean_absolute_difference_as_percent_of_the_mean_size": 8.5, "mean_absolute_difference_in_changes_between_members_as_percent_of_their_mean_size": 14.3}}}, {"quantity": "energy per atom over the bulk metal, in eV", "methods_and_checks": ["Slab DFT in our DFT code, on the lowest flat and heaped clusters that a search with learned potentials and DFT found. Each semilocal method relaxed those, and any hybrid's or VASP's values are single points. A positive binding is a gain. One that breaks or much stretches a bond of the slab counts as reacted, and is used only where no other was found, or where most clusters react. A cluster is heaped if an atom sits on top of others, or stands over 1.2 Å above one and clearly further from the slab, so an upright one counts. Any other is called flat, and can be tilted, puckered or even three-dimensional. Either may be a saddle. This method missed our own marks against measurements. In r²SCAN+rVV10, dimers' binding on metals had a median error of 47% (0.09 eV; always guessing the measured median gives 34%), too strong in 6 of 14, with the right sign in 10 of 11 changes over 0.1 eV. Lone atoms' binding, nearly all on metals, had a median error of 26% (0.53 eV; always guessing the measured median gives 15%), too strong in 21 of 26, with the right sign in 48 of 62 changes over 0.1 eV. Whether the flat cluster of six is the lower gave the observed wetting in 50 of 59 pairs, and wrongly said 'wets' in 9 and 'does not wet' in 0, while guessing that metals alone are wetted gets 50. No nitride, silica or passivated face was among these. The search can miss a form's lowest cluster, and the slab, its mesh or a sheet's cell can be too small. A search of twice the effort from another seed, on 25 random pairs whose surface mostly stays intact, ended over 0.1 eV lower for 8 of 129 structures and as much higher for 1 (by at most 1.2 eV, or 11% of that one's binding against free atoms). It found 6 forms that the first hadn't, and missed 3. With a denser mesh (and a metal one layer thicker) or a wider sheet, the binding per atom of 12 clusters of four against free atoms moved by at most 0.09 eV (2%). Heaped less flat moved by at most 0.11 eV (10% of its mean size), but for one case whose new search missed the lowest heap, by 2.0 eV."], "members": [{"member": "2 atoms", "note": "Its own record lists doubts.", "r²SCAN+rVV10": 0.33, "RPBE": 0.14, "PBEsol": 0.39}, {"member": "3 atoms", "note": "Its own record lists doubts.", "r²SCAN+rVV10": 0.26, "RPBE": 0.1, "PBEsol": 0.31}, {"member": "4 atoms", "note": "Its own record lists doubts.", "r²SCAN+rVV10": 0.21, "RPBE": 0.07, "PBEsol": 0.26}, {"member": "5 atoms", "note": "Its own record lists doubts.", "r²SCAN+rVV10": 0.19, "RPBE": 0.06, "PBEsol": 0.24}, {"member": "6 atoms", "note": "Its own record lists doubts.", "r²SCAN+rVV10": 0.14, "RPBE": 0.03, "PBEsol": 0.19}], "agreement": {"margin": 0.04, "all methods": {"on_each_member's_sign": {"agree": 4, "disagree": 0, "too_close_to_tell": 1}, "on_each_pair's_order": {"agree": 4, "disagree": 0, "too_close_to_tell": 6}}, "RPBE against r²SCAN+rVV10": {"on_each_member's_sign": {"agree": 4, "disagree": 0, "too_close_to_tell": 1}, "on_each_pair's_order": {"agree": 4, "disagree": 0, "too_close_to_tell": 6}, "mean_difference": -0.146, "mean_absolute_difference_as_percent_of_the_mean_size": 64.6, "mean_absolute_difference_in_changes_between_members_as_percent_of_their_mean_size": 42.2}, "PBEsol against r²SCAN+rVV10": {"on_each_member's_sign": {"agree": 5, "disagree": 0}, "on_each_pair's_order": {"agree": 9, "disagree": 0, "too_close_to_tell": 1}, "mean_difference": 0.052, "mean_absolute_difference_as_percent_of_the_mean_size": 23.0, "mean_absolute_difference_in_changes_between_members_as_percent_of_their_mean_size": 4.4}}}, {"quantity": "heaped less flat, for the whole cluster (positive if flat is lower), in eV", "methods_and_checks": ["Slab DFT in our DFT code, on the lowest flat and heaped clusters that a search with learned potentials and DFT found. Each semilocal method relaxed those, and any hybrid's or VASP's values are single points. A positive binding is a gain. One that breaks or much stretches a bond of the slab counts as reacted, and is used only where no other was found, or where most clusters react. A cluster is heaped if an atom sits on top of others, or stands over 1.2 Å above one and clearly further from the slab, so an upright one counts. Any other is called flat, and can be tilted, puckered or even three-dimensional. Either may be a saddle. This method missed our own marks against measurements. In r²SCAN+rVV10, dimers' binding on metals had a median error of 47% (0.09 eV; always guessing the measured median gives 34%), too strong in 6 of 14, with the right sign in 10 of 11 changes over 0.1 eV. Lone atoms' binding, nearly all on metals, had a median error of 26% (0.53 eV; always guessing the measured median gives 15%), too strong in 21 of 26, with the right sign in 48 of 62 changes over 0.1 eV. Whether the flat cluster of six is the lower gave the observed wetting in 50 of 59 pairs, and wrongly said 'wets' in 9 and 'does not wet' in 0, while guessing that metals alone are wetted gets 50. No nitride, silica or passivated face was among these. The search can miss a form's lowest cluster, and the slab, its mesh or a sheet's cell can be too small. A search of twice the effort from another seed, on 25 random pairs whose surface mostly stays intact, ended over 0.1 eV lower for 8 of 129 structures and as much higher for 1 (by at most 1.2 eV, or 11% of that one's binding against free atoms). It found 6 forms that the first hadn't, and missed 3. With a denser mesh (and a metal one layer thicker) or a wider sheet, the binding per atom of 12 clusters of four against free atoms moved by at most 0.09 eV (2%). Heaped less flat moved by at most 0.11 eV (10% of its mean size), but for one case whose new search missed the lowest heap, by 2.0 eV."], "members": [{"member": "5 atoms", "note": "Its own record lists doubts.", "r²SCAN+rVV10": 0.97, "RPBE": 0.66, "PBEsol": 0.83}, {"member": "6 atoms", "note": "Its own record lists doubts.", "r²SCAN+rVV10": 1.14, "RPBE": 0.8, "PBEsol": 1.04}], "agreement": {"margin": 0.05, "all methods": {"on_each_member's_sign": {"agree": 2, "disagree": 0}, "on_each_pair's_order": {"agree": 1, "disagree": 0}}, "RPBE against r²SCAN+rVV10": {"on_each_member's_sign": {"agree": 2, "disagree": 0}, "on_each_pair's_order": {"agree": 1, "disagree": 0}, "mean_difference": -0.325, "mean_absolute_difference_as_percent_of_the_mean_size": 30.8, "mean_absolute_difference_in_changes_between_members_as_percent_of_their_mean_size": 17.6}, "PBEsol against r²SCAN+rVV10": {"on_each_member's_sign": {"agree": 2, "disagree": 0}, "on_each_pair's_order": {"agree": 1, "disagree": 0}, "mean_difference": -0.12, "mean_absolute_difference_as_percent_of_the_mean_size": 11.4, "mean_absolute_difference_in_changes_between_members_as_percent_of_their_mean_size": 23.5}}}]}